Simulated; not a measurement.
{"material": "Pm-3m MgAu(110) on P4₂/mnm MgF₂(110)", "family": "metals on semiconductors and insulators", "design": {"substrate": "MgF2", "film": "MgAu", "fit": 1}, "method": "One abrupt interface between two stoichiometric slabs in vacuum, at 0 K, with the film strained to the substrate. Indices are on the axes of each space group's standard setting. Each crystal was relaxed beforehand in r²SCAN+rVV10 in VASP. The learned potential PET-MAD ranked its faces and endings, and with D3 chose the arrangement, and but for magnetic metals and some other magnets set the film's thinning and inner displacements and each slab's far face, which DFT holds as they are. r²SCAN+rVV10 in our DFT code (PAW, 480 eV, dipole correction) relaxed up to 6 Å on each side of the interface, and the same atoms of each slab alone, for up to three pairs of endings. The values are those of the pair with the highest work of separation less the cost of its two cuts, which is the potential's less what the bare slabs gain in DFT. Band edges are those of the unstrained bulk crystals in HSE06, plus any spin–orbit shift from r²SCAN in VASP, lined up by the atoms' potentials in each slab's middle, and followed to the interface along any field there.", "check_against_measurements": {"summary": "The barriers were compared with published measurements on 249 pairs, whatever face was measured and with a pair's two barriers related by its measured gap, and were 0.45 eV off for electrons and 0.53 for holes (root mean square), with the largest misses on wide gaps. Their differences between two substrates under one metal beat predicting none, though for electrons only narrowly without the gaps of over 5 eV, but those between two metals on one substrate didn't: they were 0.44 eV off against 0.38, though 70% of those measured at 0.2 eV or more had the right sign. The works were compared with those of 62 pairs, mostly from liquid drops on ceramics or glass and then raised by 28% (the median by which the solid metals' calculated surface energies exceed their liquids' measured surface tensions), and were 0.76 J/m² too high on average, most of all on nitrides, SiC and diamond, and their differences were worse than predicting none (1.04 against 0.54 J/m²). The dipole is unchecked. Where two metals' barriers were calculated to differ by 0.65 eV or more, the measured difference was typically a third of that, so a ranking of metals is the calculation's, and may not hold in real contacts. The 25 electron barriers that were calculated at 0.6 eV or less, with 1.5 eV or more for holes, were 0.5 eV too low on average. About a fifth of the library was added after this comparison: most of its magnets, ordered alloys and semimetals, every crystal of over 24 atoms, and those with Pr, Nd or a noble gas. Eleven electron barriers with those metals, seven of them Cr's, were then 0.77 eV off, or 0.43 without Cr on BN, which was 2.2 eV too low. Three more were stopped unfinished.", "properties": {"electron barrier": {"bar": "missed, with an error in a change of substrate of 0.63 eV, against a bar of 0.40 and 1.31 for predicting no change", "least_change_taken_as_resolved": "0.65 eV"}, "hole barrier": {"bar": "missed, with an error in a change of substrate of 0.80 eV, against a bar of 0.40 and 1.71 for predicting no change", "least_change_taken_as_resolved": "0.8 eV"}}, "failed": {"a barrier's change between two metals on one substrate": "an error of 0.44 eV, against a bar of 0.40 and 0.38 for predicting no change", "work of separation": "an error in a change of 1.04 J/m², against a bar of 0.45 and 0.54 for predicting no change"}}, "known_limit": "Against measurements of liquid metals on crystals with a gap, this method's works of separation did worse than predicting no change. They are those of ideal, clean faces, and can be many times the measured ones, above all on diamond, SiC and nitrides.", "warnings": ["Nothing tests how far the two crystals would react in time, or whether this interface could be grown. Other faces, endings or oxygen contents can give very different values."], "substrate": {"formula": "MgF2", "space_group": "P4_2/mnm", "lattice_lengths_A": [4.586, 4.586, 3.027], "face": "(110)", "cells_in_the_ending": 1, "outer_planes_before_relaxing": "F, Mg₂F₂ at 1.3 Å, F at 2.6 Å", "on_the_relaxed_bare_face": "each element's outermost atom lies at a depth of 0.0 Å for F and 1.1 Å for Mg", "hse06_gap_eV": 9.63, "r2scan_rvv10_gap_without_spin_orbit_coupling_eV": 8.14, "spin_orbit_coupling_included": false, "bare_ionisation_energy_eV": 11.37, "bare_electron_affinity_eV": 1.74}, "film": {"formula": "MgAu", "space_group": "Pm-3m", "lattice_lengths_A": [3.253, 3.253, 3.253], "face": "(110)", "cells_in_the_ending": 1, "outer_planes_before_relaxing": "MgAu, MgAu at 2.3 Å", "on_the_relaxed_bare_face": "each element's outermost atom lies at a depth of 0.0 Å for Mg and 0.2 Å for Au", "note": "The lattice lengths are the unstrained crystal's, and the bare levels the strained film's.", "bare_work_function_eV": 4.15}, "fit": "4 cells of MgAu(110) on 3 of MgF₂(110), with [001] along [1-10], in 58.9 Å² and 148 atoms; the film is strained by −0.3% and −1.3% in the plane and +0.7% along its normal", "values": {"electron_barrier_eV": 2.35, "hole_barrier_eV": 7.28, "work_of_separation_J_per_m2": 0.6, "shortest_distance_across_A": 2.03, "interface_dipole_eV": 0.06}, "standard_errors": {}, "definitions": {"electron_barrier_eV": "The substrate's conduction edge less the Fermi level.", "hole_barrier_eV": "The Fermi level less the substrate's valence edge.", "work_of_separation_J_per_m2": "The energy to part the interface into two relaxed slabs, with the film still strained.", "shortest_distance_across_A": "The shortest distance between an atom of the substrate and one of the film.", "interface_dipole_eV": "How far joining raises the film's levels against the substrate's, from where a common vacuum level puts them."}, "search": ["the learned potential PET-MAD, with D3's dispersion, relaxed 32 placings, and has a work of separation of 0.84 J/m² for this one", "MgF₂ ends, before relaxing and in one cell of its face, in F, Mg₂F₂ at 1.3 Å, F at 2.6 Å", "MgAu ends, before relaxing and in one cell of its face, in MgAu, MgAu at 2.3 Å"], "other_endings": [], "bonding": "shortest distance across 2.03 Å (Mg–F, the film's atom first); contacts within 1.17 times their covalent radii and 0.7 Å of both atoms' shortest: Mg–F 3.4 per nm² at 2.03 Å", "structure": {"cell_A": [[0.0, 6.486, 0.0], [-9.08, 0.0, 0.0], [0.0, 0.0, 44.8]], "symbols": "F Mg Mg F F F F Mg Mg F F F F Mg Mg F F F F Mg Mg F F F F Mg Mg F F F F Mg Mg F F F F Mg Mg F F F F Mg Mg F F F F Mg Mg F F F F Mg Mg F F F F Mg Mg F F F F Mg Mg F F F F Mg Mg F F F F Mg Mg F F F F Mg Mg F F F F Mg Mg F F F F Mg Mg F F F F Mg Mg F F F Mg Au Mg Au Mg Au Mg Au Mg Au Mg Au Mg Au Mg Au Mg Au Mg Au Mg Au Mg Au Mg Au Mg Au Mg Au Mg Au Mg Au Mg Au Mg Au Mg Au", "substrate_atoms": 108, "positions_from_the_learned_potential_A": [[-6.06, 0.01, 7.26], [-6.05, 3.24, 8.66], [-4.54, 0.0, 8.41], [-4.54, 2.02, 8.46], [-4.54, 4.47, 8.44], [-6.06, 6.48, 9.81], [-6.05, 3.25, 10.57], [-6.05, 0.0, 11.79], [-4.54, 3.24, 11.87], [-4.54, 5.2, 11.82], [-4.54, 1.29, 11.82], [-6.05, 3.24, 13.12], [-6.05, 0.0, 13.8], [-6.05, 3.24, 15.08], [-4.54, 0.0, 15.08], [-4.54, 1.96, 15.08], [-4.54, 4.52, 15.08], [-6.05, 0.0, 16.36], [-6.05, 3.24, 17.04], [-6.05, 0.0, 18.32], [-4.54, 3.24, 18.32], [-4.54, 5.21, 18.32], [-4.54, 1.28, 18.32], [-6.05, 3.24, 19.6], [-6.05, 0.0, 20.29], [-6.06, 3.24, 21.57], [-4.54, 6.48, 21.55], [-4.55, 1.95, 21.63], [-4.55, 4.52, 21.59], [-6.07, 6.45, 22.85], [-6.08, 3.3, 23.59], [-6.06, 0.01, 24.76], [-4.51, 3.26, 24.79], [-4.56, 5.26, 25.0], [-4.56, 1.26, 24.83], [-5.94, 3.16, 26.15], [-3.03, 0.01, 7.26], [-3.02, 3.24, 8.66], [-1.52, 0.0, 8.41], [-1.51, 2.02, 8.46], [-1.51, 4.47, 8.44], [-3.03, 6.48, 9.81], [-3.03, 3.25, 10.57], [-3.03, 0.0, 11.79], [-1.51, 3.24, 11.87], [-1.51, 5.2, 11.82], [-1.51, 1.29, 11.82], [-3.03, 3.24, 13.12], [-3.03, 0.0, 13.8], [-3.03, 3.24, 15.08], [-1.51, 0.0, 15.08], [-1.51, 1.96, 15.08], [-1.51, 4.52, 15.08], [-3.03, 0.0, 16.36], [-3.03, 3.24, 17.04], [-3.03, 0.0, 18.32], [-1.51, 3.24, 18.32], [-1.51, 5.21, 18.32], [-1.51, 1.28, 18.32], [-3.03, 3.24, 19.6], [-3.03, 0.0, 20.29], [-3.03, 3.24, 21.54], [-1.52, 6.48, 21.55], [-1.51, 1.96, 21.63], [-1.51, 4.52, 21.59], [-3.03, 6.45, 22.89], [-3.03, 3.3, 23.49], [-3.02, 0.03, 24.86], [-1.54, 3.26, 24.79], [-1.49, 5.26, 25.0], [-1.49, 1.26, 24.83], [-3.03, 3.19, 25.99], [-0.0, 0.01, 7.26], [-9.08, 3.24, 8.66], [-7.57, 0.0, 8.41], [-7.56, 2.02, 8.46], [-7.56, 4.47, 8.44], [-0.0, 6.48, 9.81], [-0.0, 3.25, 10.57], [-9.08, 0.0, 11.79], [-7.57, 3.24, 11.87], [-7.57, 5.2, 11.82], [-7.57, 1.29, 11.82], [0.0, 3.24, 13.12], [0.0, 0.0, 13.8], [0.0, 3.24, 15.08], [-7.57, 0.0, 15.08], [-7.57, 1.96, 15.08], [-7.57, 4.52, 15.08], [0.0, 0.0, 16.36], [0.0, 3.24, 17.04], [0.0, 0.0, 18.32], [-7.57, 3.24, 18.32], [-7.57, 5.21, 18.32], [-7.57, 1.28, 18.32], [0.0, 3.24, 19.6], [0.0, 0.0, 20.29], [-9.08, 3.24, 21.57], [-7.57, 6.48, 21.52], [-7.57, 1.95, 21.63], [-7.57, 4.52, 21.59], [-9.06, 6.45, 22.85], [-9.05, 3.3, 23.59], [-9.07, 0.01, 24.75], [-7.57, 3.25, 24.95], [-7.57, 5.23, 25.0], [-7.57, 1.27, 24.9], [-0.11, 3.15, 26.15], [-5.3, 6.05, 37.54], [-3.03, 1.19, 37.36], [-3.03, 6.05, 35.15], [-5.29, 1.19, 35.16], [-5.29, 6.05, 32.85], [-3.02, 1.19, 32.85], [-3.03, 6.07, 30.58], [-5.29, 1.23, 30.52], [-5.25, 6.07, 28.27], [-3.03, 1.13, 28.28], [-0.76, 6.05, 37.54], [-7.57, 1.19, 37.36], [-7.57, 6.05, 35.15], [-0.75, 1.19, 35.16], [-0.75, 6.05, 32.85], [-7.56, 1.19, 32.85], [-7.56, 6.08, 30.66], [-0.76, 1.22, 30.52], [-0.81, 6.07, 28.26], [-7.57, 1.02, 28.34], [-5.3, 2.81, 37.54], [-3.03, 4.43, 37.36], [-3.03, 2.81, 35.15], [-5.29, 4.43, 35.16], [-5.29, 2.81, 32.85], [-3.02, 4.43, 32.85], [-3.02, 2.79, 30.53], [-5.29, 4.38, 30.5], [-5.39, 2.79, 28.05], [-3.03, 4.47, 28.44], [-0.76, 2.81, 37.54], [-7.57, 4.43, 37.36], [-7.57, 2.81, 35.15], [-0.75, 4.43, 35.16], [-0.75, 2.81, 32.85], [-7.56, 4.43, 32.85], [-7.57, 2.79, 30.51], [-0.76, 4.39, 30.51], [-0.67, 2.8, 28.05], [-7.57, 4.59, 28.49]], "relaxed_positions_A": [[-6.06, 0.01, 7.26], [-6.05, 3.24, 8.66], [-4.54, 0.0, 8.41], [-4.54, 2.02, 8.46], [-4.54, 4.47, 8.44], [-6.06, 6.48, 9.81], [-6.05, 3.25, 10.57], [-6.05, 0.0, 11.79], [-4.54, 3.24, 11.87], [-4.54, 5.2, 11.82], [-4.54, 1.29, 11.82], [-6.05, 3.24, 13.12], [-6.05, 0.0, 13.8], [-6.05, 3.24, 15.08], [-4.54, 0.0, 15.08], [-4.54, 1.96, 15.08], [-4.54, 4.52, 15.08], [-6.05, 0.0, 16.36], [-6.05, 3.24, 17.04], [-6.05, 0.0, 18.32], [-4.54, 3.24, 18.32], [-4.54, 5.21, 18.32], [-4.54, 1.28, 18.32], [-6.05, 3.24, 19.6], [-6.05, 0.0, 20.29], [-6.06, 3.25, 21.59], [-4.53, 6.49, 21.59], [-4.55, 1.97, 21.6], [-4.55, 4.53, 21.55], [-6.07, 6.46, 22.85], [-6.09, 3.33, 23.58], [-6.07, 0.05, 24.8], [-4.52, 3.29, 24.79], [-4.57, 5.29, 24.96], [-4.56, 1.3, 24.78], [-5.94, 3.16, 26.14], [-3.03, 0.01, 7.26], [-3.02, 3.24, 8.66], [-1.52, 0.0, 8.41], [-1.51, 2.02, 8.46], [-1.51, 4.47, 8.44], [-3.03, 6.48, 9.81], [-3.03, 3.25, 10.57], [-3.03, 0.0, 11.79], [-1.51, 3.24, 11.87], [-1.51, 5.2, 11.82], [-1.51, 1.29, 11.82], [-3.03, 3.24, 13.12], [-3.03, 0.0, 13.8], [-3.03, 3.24, 15.08], [-1.51, 0.0, 15.08], [-1.51, 1.96, 15.08], [-1.51, 4.52, 15.08], [-3.03, 0.0, 16.36], [-3.03, 3.24, 17.04], [-3.03, 0.0, 18.32], [-1.51, 3.24, 18.32], [-1.51, 5.21, 18.32], [-1.51, 1.28, 18.32], [-3.03, 3.24, 19.6], [-3.03, 0.0, 20.29], [-3.03, 3.25, 21.54], [-1.52, 6.49, 21.59], [-1.51, 1.97, 21.59], [-1.5, 4.53, 21.55], [-3.03, 6.46, 22.9], [-3.03, 3.33, 23.47], [-3.03, 0.07, 24.96], [-1.54, 3.29, 24.79], [-1.48, 5.29, 24.96], [-1.49, 1.3, 24.78], [-3.03, 3.24, 25.96], [-0.0, 0.01, 7.26], [-9.08, 3.24, 8.66], [-7.57, 0.0, 8.41], [-7.56, 2.02, 8.46], [-7.56, 4.47, 8.44], [-0.0, 6.48, 9.81], [-0.0, 3.25, 10.57], [-9.08, 0.0, 11.79], [-7.57, 3.24, 11.87], [-7.57, 5.2, 11.82], [-7.57, 1.29, 11.82], [0.0, 3.24, 13.12], [0.0, 0.0, 13.8], [0.0, 3.24, 15.08], [-7.57, 0.0, 15.08], [-7.57, 1.96, 15.08], [-7.57, 4.52, 15.08], [0.0, 0.0, 16.36], [0.0, 3.24, 17.04], [0.0, 0.0, 18.32], [-7.57, 3.24, 18.32], [-7.57, 5.21, 18.32], [-7.57, 1.28, 18.32], [0.0, 3.24, 19.6], [0.0, 0.0, 20.29], [-9.07, 3.25, 21.59], [-7.57, 6.49, 21.55], [-7.57, 1.96, 21.59], [-7.57, 4.53, 21.55], [-9.07, 6.46, 22.85], [-9.05, 3.32, 23.58], [-9.07, 0.05, 24.79], [-7.57, 3.28, 24.98], [-7.57, 5.26, 24.95], [-7.57, 1.31, 24.81], [-0.12, 3.16, 26.14], [-5.3, 5.98, 37.61], [-3.03, 1.12, 37.42], [-3.03, 5.98, 35.22], [-5.3, 1.12, 35.22], [-5.29, 5.98, 32.91], [-3.02, 1.12, 32.91], [-3.03, 6.0, 30.63], [-5.29, 1.14, 30.55], [-5.23, 6.0, 28.29], [-3.03, 1.08, 28.26], [-0.76, 5.98, 37.61], [-7.57, 1.12, 37.42], [-7.57, 5.98, 35.22], [-0.76, 1.12, 35.22], [-0.75, 5.98, 32.91], [-7.56, 1.12, 32.91], [-7.56, 6.02, 30.7], [-0.76, 1.13, 30.55], [-0.82, 6.0, 28.28], [-7.57, 0.93, 28.29], [-5.3, 2.74, 37.61], [-3.03, 4.36, 37.42], [-3.03, 2.74, 35.22], [-5.3, 4.36, 35.22], [-5.29, 2.74, 32.91], [-3.02, 4.36, 32.91], [-3.02, 2.7, 30.58], [-5.3, 4.32, 30.54], [-5.41, 2.72, 28.04], [-3.03, 4.36, 28.48], [-0.76, 2.74, 37.61], [-7.57, 4.36, 37.42], [-7.57, 2.74, 35.22], [-0.76, 4.36, 35.22], [-0.75, 2.74, 32.91], [-7.56, 4.36, 32.91], [-7.57, 2.7, 30.54], [-0.75, 4.32, 30.54], [-0.65, 2.72, 28.04], [-7.57, 4.52, 28.51]], "largest_force_eV_per_A": 0.06}, "run_times": ["structure search with the learned potential PET-MAD and D3 (148 atoms): 176 s on 16 vCPUs (AMD EPYC).", "r²SCAN+rVV10 potentials and edges of a bulk crystal in our DFT code (6 atoms): 3 s on 16 vCPUs (AMD EPYC).", "HSE06 band edges of a bulk crystal in our DFT code (6 atoms): 5 s on 16 vCPUs (Intel Xeon).", "r²SCAN+rVV10 relaxation of a slab in our DFT code, 3 runs (40 to 148 atoms): 42 to 744 s each on 16 vCPUs (AMD EPYC, Intel Xeon).", "r²SCAN+rVV10 single point of a slab in our DFT code, 3 runs (40 to 148 atoms): 56 to 270 s each on 16 vCPUs (Intel Xeon)."]}